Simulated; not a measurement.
{"series": "Adsorption of compounds of Al on bare α-MoO₃(010)", "what_changes": "the ligands", "about": "These values are gathered from the members' own records, and the series may have further members that aren't given here. A pair of members is compared in the methods that have both. The methods disagree on it if two put it in opposite orders, each by more than any stated margin, and it's otherwise too close to tell if one is within that margin. Signs are counted likewise. A percentage is null where the mean size is within the margin. Agreement between methods doesn't show that they're right.", "quantities": [{"quantity": "adsorption energy, in eV", "methods_and_checks": ["Plane-wave PAW DFT, with one adsorbate in a periodic slab's cell. A learned potential proposed the poses, r²SCAN+rVV10 relaxed the best, and the other functionals took its lowest structure, which they relaxed again on metals and left as it was elsewhere, so another form may be lower in them. Each value is for the lowest structure found in which the adsorbate stays whole, counted from the clean slab and the free adsorbate, and is negative for binding. A member that reacted in every start, or in effect in its lowest structure, is missing. Reactions weren't searched for and no barrier was calculated, so a member with no remark on a lower product may be only metastable too. Members can also differ in their cell, as each one's coverage shows, and unlike surfaces in their slab's thickness and in how fully they're ended."], "members": [{"member": "AlCl3", "note": "0.8 per nm²; Al bonded to the surface's O at 1.89 Å; counted from the monomer, though its vapour can be largely dimers; its class is unchecked against measurements", "r²SCAN+rVV10": -1.1, "rev-vdW-DF2": -0.89, "RPBE-D3": -0.83, "HSE06-D3": -1.09, "ωB97M-V": -1.02}, {"member": "AlMe2Cl", "note": "0.8 per nm²; Al bonded to the surface's O at 1.91 Å; counted from the monomer, though its vapour can be largely dimers; the search also met a lower product of a reaction, at -2.91 eV in r²SCAN+rVV10; that product may have a partly filled band, so its energy may depend more than usual on the coverage; its class is unchecked against measurements; its own record has a doubt", "r²SCAN+rVV10": -0.91, "rev-vdW-DF2": -0.78, "RPBE-D3": -0.7, "HSE06-D3": -0.82}, {"member": "AlMe3", "note": "0.8 per nm²; Al bonded to the surface's O at 1.90 Å; counted from the monomer, though its vapour can be largely dimers; the search also met a lower product of a reaction, at -3.35 eV in r²SCAN+rVV10; that product may have a partly filled band, so its energy may depend more than usual on the coverage; its class is unchecked against measurements; its own record has a doubt", "r²SCAN+rVV10": -0.86, "rev-vdW-DF2": -0.79, "RPBE-D3": -0.71, "HSE06-D3": -0.68}], "agreement": {"margin": 0.05, "all methods": {"on_each_member's_sign": {"agree": 3, "disagree": 0}, "on_each_pair's_order": {"agree": 2, "disagree": 0, "too_close_to_tell": 1}}, "rev-vdW-DF2 against r²SCAN+rVV10": {"on_each_member's_sign": {"agree": 3, "disagree": 0}, "on_each_pair's_order": {"agree": 2, "disagree": 0, "too_close_to_tell": 1}, "mean_difference": 0.137, "mean_absolute_difference_as_percent_of_the_mean_size": 14.3, "mean_absolute_difference_in_changes_between_members_as_percent_of_their_mean_size": 58.3}, "RPBE-D3 against r²SCAN+rVV10": {"on_each_member's_sign": {"agree": 3, "disagree": 0}, "on_each_pair's_order": {"agree": 2, "disagree": 0, "too_close_to_tell": 1}, "mean_difference": 0.21, "mean_absolute_difference_as_percent_of_the_mean_size": 22.0, "mean_absolute_difference_in_changes_between_members_as_percent_of_their_mean_size": 50.0}, "HSE06-D3 against r²SCAN+rVV10": {"on_each_member's_sign": {"agree": 3, "disagree": 0}, "on_each_pair's_order": {"agree": 2, "disagree": 0, "too_close_to_tell": 1}, "mean_difference": 0.0933, "mean_absolute_difference_as_percent_of_the_mean_size": 9.8, "mean_absolute_difference_in_changes_between_members_as_percent_of_their_mean_size": 70.8}}}]}